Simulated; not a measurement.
{"formula": "Y3AgGeS7", "space_group": "P6_3", "property": "elastic stiffness", "method": {"name": "r²SCAN, from the stresses under strains of about 1% with the atoms relaxed, at 0 K", "program": "dft", "known_error": "In our tests of r²SCAN on semiconductors and insulators without moments, the bulk modulus was typically 6% from the measured one (167 crystals), and the shear modulus 4%, mostly too high (57)."}, "notes": ["The constants are the independent ones, in Voigt's notation, with x along a and y in the plane of a and b.", "The first three moduli are a polycrystal's, as Hill's means of Reuss's and Voigt's bounds, and they give the sound speeds and the Debye temperature. The hydrostatic bulk modulus is a single crystal's, in the limit of zero pressure. The minimum conductivity is Cahill's estimate of what vibrations alone would carry in the same solid fully disordered, at high temperature, and isn't the crystal's.", "An elastically stable crystal can still have unstable vibrations.", "The remaining notes are on the crystal's structure and ground state.", "r²SCAN puts Cu's and Ag's filled d levels too high, so such a compound's gap is typically 0.6 to 1.1 eV too narrow, and can close."], "values": {"bulk_modulus_GPa": 67.4, "shear_modulus_GPa": 31.2, "young_modulus_GPa": 81.2, "poisson_ratio": 0.3, "elastically_stable": true, "elastic_constants_GPa": {"C11": 115, "C12": 38.2, "C13": 55.9, "C33": 80.3, "C44": 37.9}, "density_g_per_cm3": 4.44, "hydrostatic_bulk_modulus_GPa": 67.0, "bulk_modulus_bounds_GPa": [67.0, 67.7], "shear_modulus_bounds_GPa": [29.0, 33.5], "universal_anisotropy_index": 0.78, "bulk_over_shear_modulus": 2.16, "young_moduli_along_x_y_z_GPa": [75.8, 75.8, 39.4], "linear_compressibilities_along_x_y_z_per_TPa": [4.05, 4.05, 6.82], "longitudinal_sound_speed_km_per_s": 4.95, "transverse_sound_speed_km_per_s": 2.65, "mean_sound_speed_km_per_s": 2.96, "debye_temperature_K": 320, "minimum_lattice_thermal_conductivity_W_per_m_K": 0.75}, "structure": {"cell": {"a": 10.01, "c": 5.786}, "sites": [["Ag", "2a", 0, 0, 0], ["Y", "6c", 0.133, 0.3612, 0.3988], ["Ge", "2b", "1/3", "2/3", 0.8139], ["S", "2b", "1/3", "2/3", 0.1921], ["S", "6c", 0.1023, 0.5811, 0.6526], ["S", "6c", 0.1067, 0.2746, 0.9381]], "relaxed_in": "r²SCAN", "starting_structure": "a guess, made by putting other elements into another crystal's structure, and relaxing or resizing it with learned potentials"}, "ground_state": {"method": "r²SCAN", "program": "dft", "energy_above_hull_meV_per_atom": 14, "magnetic_order": "none"}, "run_times": {"this_property": ["r²SCAN relaxation in a fixed cell for the elastic constants, 5 runs (24 atoms, 45 k-points): from 17 s (3 steps) to 61 s (5 steps) on 16 vCPUs, summing to 2.9 min."]}}